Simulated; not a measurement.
{"material": "Fm-3m Pd(111) on R-3c IrF₃(01-12)", "family": "metals on semiconductors and insulators", "design": {"substrate": "IrF3", "film": "Pd", "fit": 1}, "method": "One abrupt interface between two stoichiometric slabs in vacuum, at 0 K, with the film strained to the substrate. Indices are on the axes of each space group's standard setting. Each crystal was relaxed beforehand in r²SCAN+rVV10 in VASP. The learned potential PET-MAD ranked its faces and endings, and with D3 chose the arrangement, and but for magnetic metals and some other magnets set the film's thinning and inner displacements and each slab's far face, which DFT holds as they are. r²SCAN+rVV10 in our DFT code (PAW, 480 eV, dipole correction) relaxed up to 6 Å on each side of the interface, and the same atoms of each slab alone, for up to three pairs of endings. The values are those of the pair with the highest work of separation less the cost of its two cuts, which is the potential's less what the bare slabs gain in DFT. Band edges are those of the unstrained bulk crystals in HSE06, plus any spin–orbit shift from r²SCAN in VASP, lined up by the atoms' potentials in each slab's middle, and followed to the interface along any field there.", "check_against_measurements": {"summary": "The barriers were compared with published measurements on 249 pairs, whatever face was measured and with a pair's two barriers related by its measured gap, and were 0.45 eV off for electrons and 0.53 for holes (root mean square), with the largest misses on wide gaps. Their differences between two substrates under one metal beat predicting none, though for electrons only narrowly without the gaps of over 5 eV, but those between two metals on one substrate didn't: they were 0.44 eV off against 0.38, though 70% of those measured at 0.2 eV or more had the right sign. The works were compared with those of 62 pairs, mostly from liquid drops on ceramics or glass and then raised by 28% (the median by which the solid metals' calculated surface energies exceed their liquids' measured surface tensions), and were 0.76 J/m² too high on average, most of all on nitrides, SiC and diamond, and their differences were worse than predicting none (1.04 against 0.54 J/m²). The dipole is unchecked. Where two metals' barriers were calculated to differ by 0.65 eV or more, the measured difference was typically a third of that, so a ranking of metals is the calculation's, and may not hold in real contacts. The 25 electron barriers that were calculated at 0.6 eV or less, with 1.5 eV or more for holes, were 0.5 eV too low on average. About a fifth of the library was added after this comparison: most of its magnets, ordered alloys and semimetals, every crystal of over 24 atoms, and those with Pr, Nd or a noble gas. Eleven electron barriers with those metals, seven of them Cr's, were then 0.77 eV off, or 0.43 without Cr on BN, which was 2.2 eV too low. Three more were stopped unfinished.", "properties": {"electron barrier": {"bar": "missed, with an error in a change of substrate of 0.63 eV, against a bar of 0.40 and 1.31 for predicting no change", "least_change_taken_as_resolved": "0.65 eV"}, "hole barrier": {"bar": "missed, with an error in a change of substrate of 0.80 eV, against a bar of 0.40 and 1.71 for predicting no change", "least_change_taken_as_resolved": "0.8 eV"}}, "failed": {"a barrier's change between two metals on one substrate": "an error of 0.44 eV, against a bar of 0.40 and 0.38 for predicting no change", "work of separation": "an error in a change of 1.04 J/m², against a bar of 0.45 and 0.54 for predicting no change"}}, "known_limit": "Against measurements of liquid metals on crystals with a gap, this method's works of separation did worse than predicting no change. They are those of ideal, clean faces, and can be many times the measured ones, above all on diamond, SiC and nitrides. Our DFT code often warns that a k-mesh, which is shifted off Γ, lacks the crystal's symmetry. For 107 bulk crystals with that warning, the HSE06 gaps were within 0.1 eV of VASP's. Its effect on the slabs is untested.", "warnings": ["Nothing tests how far the two crystals would react in time, or whether this interface could be grown. Other faces, endings or oxygen contents can give very different values."], "caution": "Some of these results are doubtful; see the notes after them.", "substrate": {"formula": "IrF3", "space_group": "R-3c", "lattice_lengths_A": [4.888, 4.888, 13.604], "face": "(01-12)", "cells_in_the_ending": 1, "outer_planes_before_relaxing": "F, F₂ at 1.2 Å, Ir₂ at 1.8 Å, F₂ at 2.4 Å (the cut goes through a plane of F₂, and leaves it partly filled, with F)", "on_the_relaxed_bare_face": "each element's outermost atom lies at a depth of 0.0 Å for F and 1.7 Å for Ir", "hse06_gap_eV": 3.23, "r2scan_rvv10_gap_without_spin_orbit_coupling_eV": 1.74, "spin_orbit_coupling_included": true, "bare_ionisation_energy_eV": 8.38, "bare_electron_affinity_eV": 5.15}, "film": {"formula": "Pd", "space_group": "Fm-3m", "lattice_lengths_A": [3.897, 3.897, 3.897], "face": "(111)", "cells_in_the_ending": 1, "outer_planes_before_relaxing": "Pd, Pd at 2.3 Å", "note": "The lattice lengths are the unstrained crystal's, and the bare levels the strained film's.", "bare_work_function_eV": 5.35}, "fit": "4 cells of Pd(111) on 1 of IrF₃(01-12), with [1-21] along [2-1-10], in 26.1 Å² and 72 atoms; the film is strained by +2.4% and −3.1% in the plane and +0.6% along its normal", "values": {"electron_barrier_eV": 2.42, "hole_barrier_eV": 0.81, "work_of_separation_J_per_m2": 1.37, "shortest_distance_across_A": 2.28, "interface_dipole_eV": -2.22}, "standard_errors": {"electron_barrier_eV": 0.05, "hole_barrier_eV": 0.05, "interface_dipole_eV": 0.05}, "definitions": {"electron_barrier_eV": "The substrate's conduction edge less the Fermi level.", "hole_barrier_eV": "The Fermi level less the substrate's valence edge.", "work_of_separation_J_per_m2": "The energy to part the interface into two relaxed slabs, with the film still strained.", "shortest_distance_across_A": "The shortest distance between an atom of the substrate and one of the film.", "interface_dipole_eV": "How far joining raises the film's levels against the substrate's, from where a common vacuum level puts them.", "standard_errors": "Rough allowances for tied endings, a field in a slab, charge in r²SCAN's bands or a semimetal's gap on the k-mesh. They aren't statistical, and leave out the method's own error."}, "search": ["the learned potential PET-MAD, with D3's dispersion, relaxed 32 placings, and has a work of separation of 1.48 J/m² for this one", "IrF₃ ends, before relaxing and in one cell of its face, in F, F₂ at 1.2 Å, Ir₂ at 1.8 Å, F₂ at 2.4 Å (the cut goes through a plane of F₂, and leaves it partly filled, with F)"], "other_endings": [], "bonding": "shortest distance across 2.28 Å (Pd–F, the film's atom first); contacts within 1.17 times their covalent radii and 0.7 Å of both atoms' shortest: Pd–F 3.8 per nm² at 2.28 Å, Pd–Ir 3.8 per nm² at 2.68 Å", "structure": {"cell_A": [[4.888, 0.0, 0.0], [0.0, 5.341, 0.0], [0.0, 0.0, 48.0]], "symbols": "F F F Ir Ir F F F F F F Ir Ir F F F F F F Ir Ir F F F F F F Ir Ir F F F F F F Ir Ir F F F F F F Ir Ir F F F Pd Pd Pd Pd Pd Pd Pd Pd Pd Pd Pd Pd Pd Pd Pd Pd Pd Pd Pd Pd Pd Pd Pd Pd", "substrate_atoms": 48, "positions_from_the_learned_potential_A": [[3.96, 2.57, 6.9], [1.53, 3.2, 7.91], [0.71, 0.54, 7.89], [4.79, 2.25, 8.59], [2.34, 4.91, 8.58], [3.15, 1.31, 9.21], [4.02, 3.98, 9.22], [1.57, 4.66, 10.4], [0.83, 1.97, 10.4], [4.1, 0.01, 11.56], [3.24, 2.68, 11.56], [2.45, 4.41, 12.2], [4.89, 1.74, 12.2], [0.79, 3.47, 12.85], [1.65, 0.8, 12.85], [4.02, 1.52, 14.01], [3.31, 4.19, 14.01], [1.65, 2.24, 15.17], [0.79, 4.91, 15.17], [0.0, 1.3, 15.8], [2.44, 3.97, 15.8], [3.23, 0.36, 16.44], [4.1, 3.03, 16.44], [1.58, 3.75, 17.6], [0.87, 1.08, 17.6], [4.1, 4.48, 18.76], [3.23, 1.81, 18.76], [2.44, 3.54, 19.4], [0.0, 0.87, 19.4], [0.79, 2.6, 20.04], [1.65, 5.27, 20.04], [4.02, 0.65, 21.2], [3.31, 3.32, 21.2], [1.65, 1.37, 22.36], [0.79, 4.04, 22.36], [0.0, 0.43, 23.01], [2.44, 3.1, 22.99], [3.25, 4.81, 23.65], [4.08, 2.14, 23.66], [1.61, 2.85, 24.79], [0.8, 0.18, 24.81], [4.2, 3.54, 26.08], [3.32, 0.81, 26.1], [2.53, 2.58, 26.57], [0.07, 5.24, 26.85], [0.91, 1.66, 27.34], [1.8, 4.3, 27.31], [3.33, 2.3, 28.3], [2.86, 5.08, 41.1], [3.75, 3.75, 38.84], [4.63, 2.41, 36.61], [3.05, 5.08, 34.36], [3.95, 3.76, 32.13], [2.37, 3.78, 29.95], [2.86, 2.41, 41.1], [3.75, 1.08, 38.84], [4.63, 5.08, 36.61], [3.07, 2.41, 34.39], [3.95, 1.07, 32.14], [2.35, 1.04, 29.96], [0.42, 1.08, 41.1], [1.3, 5.08, 38.84], [2.19, 3.75, 36.61], [0.61, 1.07, 34.38], [1.45, 5.09, 32.09], [4.75, 5.08, 29.51], [0.42, 3.75, 41.1], [1.3, 2.41, 38.84], [2.19, 1.08, 36.61], [0.61, 3.76, 34.38], [1.52, 2.42, 32.2], [0.04, 2.42, 29.99]], "relaxed_positions_A": [[3.96, 2.57, 6.9], [1.53, 3.2, 7.91], [0.71, 0.54, 7.89], [4.79, 2.25, 8.59], [2.34, 4.91, 8.58], [3.15, 1.31, 9.21], [4.02, 3.98, 9.22], [1.57, 4.66, 10.4], [0.83, 1.97, 10.4], [4.1, 0.01, 11.56], [3.24, 2.68, 11.56], [2.45, 4.41, 12.2], [4.89, 1.74, 12.2], [0.79, 3.47, 12.85], [1.65, 0.8, 12.85], [4.02, 1.52, 14.01], [3.31, 4.19, 14.01], [1.65, 2.24, 15.17], [0.79, 4.91, 15.17], [0.0, 1.3, 15.8], [2.44, 3.97, 15.8], [3.23, 0.36, 16.44], [4.1, 3.03, 16.44], [1.58, 3.75, 17.6], [0.87, 1.08, 17.6], [4.1, 4.48, 18.76], [3.23, 1.81, 18.76], [2.44, 3.54, 19.4], [0.0, 0.87, 19.4], [0.79, 2.6, 20.04], [1.65, 5.27, 20.04], [4.02, 0.65, 21.2], [3.31, 3.32, 21.2], [1.65, 1.37, 22.36], [0.79, 4.04, 22.36], [-0.0, 0.43, 23.02], [2.44, 3.1, 22.99], [3.24, 4.82, 23.65], [4.08, 2.15, 23.66], [1.59, 2.88, 24.78], [0.8, 0.2, 24.82], [4.21, 3.55, 26.04], [3.32, 0.82, 26.05], [2.53, 2.58, 26.53], [0.07, 5.25, 26.82], [0.9, 1.68, 27.3], [1.81, 4.32, 27.27], [3.34, 2.26, 28.26], [2.87, 5.11, 41.06], [3.75, 3.77, 38.79], [4.63, 2.44, 36.57], [3.05, 5.11, 34.31], [3.95, 3.78, 32.07], [2.38, 3.79, 29.9], [2.87, 2.44, 41.06], [3.75, 1.1, 38.79], [4.63, 5.11, 36.57], [3.06, 2.44, 34.34], [3.96, 1.09, 32.08], [2.35, 1.04, 29.92], [0.42, 1.1, 41.06], [1.31, 5.11, 38.79], [2.19, 3.77, 36.57], [0.61, 1.1, 34.32], [1.47, 5.11, 32.05], [4.77, 5.09, 29.49], [0.42, 3.77, 41.06], [1.31, 2.44, 38.79], [2.19, 1.1, 36.57], [0.61, 3.78, 34.32], [1.51, 2.44, 32.15], [0.05, 2.44, 29.92]], "largest_force_eV_per_A": 0.014}, "notes_on_the_results": {"warnings": ["The slab of IrF₃ carries a field, by which its levels are put 0.36 eV higher at the interface than in its middle. The values are less sure for that.", "Alone, the slab of IrF₃ has states deep in its gap, as a face that isn't fully reconstructed does. Its bare levels, the dipole and the work may therefore be far from a real surface's, and so may the line-up where the crystals hardly bond."]}, "run_times": ["structure search with the learned potential PET-MAD and D3 (72 atoms): 270 s on 16 vCPUs (AMD EPYC).", "r²SCAN+rVV10 potentials and edges of a bulk crystal in our DFT code (8 atoms): 5 s on 16 vCPUs (AMD EPYC).", "HSE06 band edges of a bulk crystal in our DFT code (8 atoms): 9 s on 16 vCPUs (AMD EPYC).", "r²SCAN+rVV10 relaxation of a slab in our DFT code, 3 runs (24 to 72 atoms): 26 to 241 s each on 16 vCPUs (AMD EPYC).", "r²SCAN+rVV10 single point of a slab in our DFT code, 3 runs (24 to 72 atoms): 25 to 160 s each on 16 vCPUs (AMD EPYC, Intel Xeon)."]}